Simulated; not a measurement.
{"material": "amorphous Si₈₃Sc₉Ti₈ oxynitride with 9% N", "family": "silicate, aluminate and oxynitride glasses", "design": {"Al": 0, "Mg": 0, "Sr": 0, "La": 0, "Y": 0, "Sc": 9, "Ta": 0, "Ti": 8, "nitrogen": 9}, "nominal_atomic_percent": {"Si": 28.91, "Sc": 3.13, "Ti": 2.79, "O": 59.3, "N": 5.87}, "method": "One small cell of this glass, which a learned potential quenched from the melt. r²SCAN in the DFT code relaxed the atoms without spin, in a cell whose volume the potential had set, and HSE06 was run on the result. A gap lies between a cell's highest filled and lowest empty levels at Γ, so tail and defect states count. The formation energy is from the elements' crystals and O₂ and N₂ molecules, with no correction. The quench is many orders of magnitude faster than any real melt's, and the glass has no hydrogen or pores, so a deposited film may be denser or lighter. This composition may crystallise, unmix or lose nitrogen when it is really melted.", "check_against_measurements": "None of these values has been checked against measurements.", "atoms_in_the_cell": {"N": 4, "O": 47, "Sc": 2, "Si": 22, "Ti": 3}, "shows_crystalline_order": false, "formation_energy_ev_per_atom": -2.819, "r2scan_gap_ev": 2.077, "hse06_gap_ev": 3.243, "relaxation": {"converged": true, "steps": 11, "energy_change_ev": -0.15, "largest_force_left_ev_per_angstrom": 0.035}, "structure_from_the_learned_potential": {"cubic_cell_side_angstrom": 10.398, "positions_angstrom": {"N": [[9.461, 7.995, 1.558], [5.51, 8.927, 7.678], [9.321, 5.678, 2.477], [5.248, 1.481, 1.792]], "O": [[6.091, 8.642, 4.951], [5.286, 5.607, 1.715], [4.562, 6.841, 5.993], [0.984, 3.325, 3.742], [0.97, 1.349, 7.868], [3.38, 5.177, 9.138], [0.925, 1.179, 10.329], [8.732, 3.345, 3.865], [7.87, 6.03, 0.353], [0.435, 7.179, 4.073], [3.859, 9.403, 2.123], [10.369, 9.078, 8.637], [0.003, 7.324, 6.657], [4.318, 0.807, 4.065], [4.134, 1.641, 6.497], [4.97, 0.349, 9.675], [6.784, 8.832, 2.286], [6.035, 2.898, 5.162], [1.157, 3.609, 9.472], [1.918, 0.82, 5.413], [3.811, 4.208, 5.645], [8.182, 8.501, 7.181], [6.764, 2.177, 10.018], [3.714, 9.374, 5.79], [4.226, 2.831, 9.977], [7.26, 3.962, 1.832], [9.206, 2.278, 9.075], [10.171, 10.008, 6.227], [1.858, 9.001, 0.425], [3.001, 6.922, 1.39], [2.5, 1.241, 2.192], [3.625, 5.839, 3.684], [0.273, 6.034, 10.356], [9.848, 3.248, 1.418], [7.299, 8.532, 9.703], [4.292, 8.316, 10.079], [8.462, 0.358, 0.445], [5.937, 4.796, 9.82], [10.153, 4.947, 5.476], [5.213, 3.694, 7.669], [10.114, 2.274, 5.827], [7.587, 0.344, 8.315], [7.462, 0.284, 3.962], [8.433, 8.052, 4.102], [2.098, 6.126, 5.816], [2.682, 4.489, 1.456], [2.895, 9.769, 8.395]], "Sc": [[6.484, 1.93, 3.531], [1.351, 2.756, 1.897]], "Si": [[7.132, 9.169, 8.21], [7.185, 9.102, 3.865], [9.788, 8.717, 7.149], [3.945, 0.622, 2.453], [4.993, 8.41, 6.1], [8.842, 4.045, 2.37], [4.852, 3.099, 6.215], [3.51, 0.546, 5.473], [10.15, 3.483, 4.743], [3.286, 8.459, 0.949], [4.668, 4.14, 9.102], [0.411, 2.207, 9.174], [4.408, 9.444, 8.903], [0.557, 6.368, 5.491], [9.382, 6.399, 0.894], [8.015, 1.286, 9.574], [5.287, 1.7, 0.126], [6.59, 5.116, 0.841], [9.492, 7.265, 3.155], [3.565, 5.754, 5.301], [0.586, 1.007, 6.29], [3.711, 5.653, 2.11]], "Ti": [[1.367, 9.978, 9.398], [1.885, 5.111, 10.185], [7.981, 9.04, 0.912]]}}, "structure_relaxed_by_dft": {"cubic_cell_side_angstrom": 10.398, "positions_angstrom": {"N": [[9.426, 8.007, 1.532], [5.498, 8.961, 7.676], [9.339, 5.692, 2.462], [5.331, 1.451, 1.851]], "O": [[6.035, 8.688, 4.937], [5.314, 5.566, 1.668], [4.539, 6.852, 5.992], [0.997, 3.331, 3.786], [0.934, 1.363, 7.847], [3.402, 5.129, 9.143], [0.911, 1.136, 10.323], [8.728, 3.34, 3.815], [7.898, 6.047, 0.313], [0.403, 7.208, 4.051], [3.897, 9.406, 2.107], [10.363, 9.055, 8.64], [10.393, 7.338, 6.639], [4.234, 0.743, 4.083], [4.069, 1.632, 6.479], [5.011, 0.337, 9.726], [6.779, 8.895, 2.278], [5.972, 2.877, 5.111], [1.188, 3.556, 9.493], [1.848, 0.819, 5.396], [3.787, 4.219, 5.708], [8.166, 8.486, 7.207], [6.777, 2.198, 10.037], [3.643, 9.362, 5.845], [4.276, 2.827, 10.043], [7.316, 3.968, 1.772], [9.208, 2.297, 9.092], [10.104, 10.025, 6.241], [1.86, 8.969, 0.456], [3.036, 6.922, 1.422], [2.577, 1.271, 2.11], [3.686, 5.768, 3.678], [0.32, 6.03, 10.368], [9.911, 3.26, 1.413], [7.263, 8.566, 9.715], [4.286, 8.301, 10.072], [8.456, 0.376, 0.455], [5.984, 4.802, 9.754], [10.116, 4.973, 5.44], [5.229, 3.607, 7.671], [10.046, 2.286, 5.811], [7.594, 0.356, 8.325], [7.476, 0.304, 4.006], [8.395, 8.065, 4.093], [2.076, 6.13, 5.752], [2.68, 4.495, 1.448], [2.889, 9.813, 8.474]], "Sc": [[6.64, 1.992, 3.519], [1.392, 2.76, 1.976]], "Si": [[7.124, 9.191, 8.214], [7.159, 9.131, 3.864], [9.768, 8.722, 7.156], [3.984, 0.619, 2.472], [4.955, 8.432, 6.102], [8.885, 4.065, 2.334], [4.818, 3.064, 6.202], [3.437, 0.528, 5.476], [10.126, 3.498, 4.741], [3.312, 8.449, 0.962], [4.699, 4.088, 9.103], [0.405, 2.165, 9.184], [4.414, 9.461, 8.935], [0.532, 6.392, 5.453], [9.407, 6.411, 0.876], [8.022, 1.301, 9.578], [5.33, 1.684, 0.185], [6.63, 5.113, 0.781], [9.461, 7.297, 3.135], [3.561, 5.749, 5.297], [0.523, 1.019, 6.288], [3.752, 5.643, 2.098]], "Ti": [[1.352, 9.927, 9.447], [1.894, 5.051, 10.172], [7.956, 9.074, 0.904]]}}, "run_times": ["a learned potential's quench at 7 K/ps in LAMMPS, 4 melts to a run, 4 runs (399 to 402 atoms): 4,690 to 5,491 s each on 4 vCPUs (AMD EPYC).", "a learned potential's quench of 6 small cells in LAMMPS (80 atoms): 291 s on 4 vCPUs (AMD EPYC).", "r²SCAN relaxation, 6 runs (78 to 80 atoms): 24 to 93 s each on 16 vCPUs (AMD EPYC, Intel Xeon).", "r²SCAN single point, 6 runs (78 to 80 atoms): 6 to 18 s each on 16 vCPUs (AMD EPYC, Intel Xeon).", "HSE06 single point, 6 runs (78 to 80 atoms): 13 to 29 s each on 16 vCPUs (AMD EPYC, Intel Xeon)."]}